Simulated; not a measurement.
{"series": "Core-level shifts of the host's atoms around a guest on a site of La next to Y on a site of La in hexagonal La₂O₃", "what_changes": "the guest and the charge, and with them at times the shape or the kind of site", "about": "These values are gathered from the members' own records, and the series may have further members that aren't given here. A pair of members is compared in the methods that have both. The methods disagree on it if two put it in opposite orders, each by more than any stated margin, and it's otherwise too close to tell if one is within that margin. Signs are counted likewise. A percentage is null where the mean size is within the margin. Agreement between methods doesn't show that they're right.", "quantities": [{"quantity": "the O 1s shift of any O that is bonded to H, or else of the defect's own O, or else of the one whose bonds it changes most, or if our count of bonds finds none, of the one within 5.5 Å that has the largest initial-state shift, against its own site in the perfect crystal (or, if it's on none, the mean of the sites), in eV", "methods_and_checks": ["Each is a ΔSCF shift in VASP, with a whole core hole, on r²SCAN's structure in a cell of 120 sites, and is positive for a higher binding energy. A small v is a vacancy. This method missed its lab check: r²SCAN's shifts of hosts' atoms were a mean 56% off those measured for the same bonds at surfaces, at interfaces and in films, mostly too large at charged defects and too small at neutral ones, and its shifts of guests were 89% off. That of Si–H in silicon had the wrong sign, and no metal's line was checked."], "members": [{"member": "Al_La–Y_La(0)", "note": "The O is on or near a site of its own, 1.8 Å from the nearest part of the defect, and has 1 Al at 1.79 Å, 2 La at 2.49 to 2.51 Å and 1 Y at 2.60 Å. Another O's initial-state shift in r²SCAN is the other way, -0.31 eV against this one's +0.07.", "r²SCAN": 0.43, "HSE06": 0.43, "PBEsol": 0.36}, {"member": "Ge_La–Y_La(+1)", "note": "The O is on or near a site of its own, 1.8 Å from the nearest part of the defect, and has 1 Ge at 1.81 Å, 1 Y at 2.28 Å and 2 La at 2.48 to 2.49 Å.", "r²SCAN": 1.34, "HSE06": 1.4, "PBEsol": 1.24}, {"member": "Ge_La–Y_La(-3)", "note": "The O is on or near a site of its own, 2.4 Å from the nearest part of the defect, and has 4 La at 2.37 to 3.26 Å and 1 Y at 2.38 Å. Another O's initial-state shift in r²SCAN is the other way, +0.42 eV against this one's -0.61.", "r²SCAN": -0.5, "HSE06": -0.55, "PBEsol": -0.49}, {"member": "Hf_La–Y_La(+1)", "note": "The O is on or near a site of its own, 2.2 Å from the nearest part of the defect, and has 1 Hf at 2.16 Å, 1 Y at 2.54 Å and 3 La at 2.62 to 3.00 Å. The empty site of O is of kind 2 of 2, which has 4 La at 2.37 to 2.45 Å in the perfect crystal.", "r²SCAN": 0.54, "HSE06": 0.53, "PBEsol": 0.48}, {"member": "Si_La–Y_La(+1)", "note": "The O is on or near a site of its own, 1.7 Å from the nearest part of the defect, and has 1 Si at 1.68 Å, 1 Y at 2.28 Å and 2 La at 2.46 to 2.47 Å.", "r²SCAN": 1.48, "HSE06": 1.52, "PBEsol": 1.35}, {"member": "Sr_La–Y_La(-1)", "note": "The O is on or near a site of its own, 2.2 Å from the nearest part of the defect, and has 1 Y at 2.22 Å, 2 La at 2.33 to 2.42 Å and 1 Sr at 2.45 Å.", "r²SCAN": -0.26, "HSE06": -0.29, "PBEsol": -0.26}, {"member": "Y_La–Y_La(0)", "note": "The O is on or near a site of its own, 2.2 Å from the nearest part of the defect, and has 2 Y at 2.24 to 2.33 Å and 2 La at 2.35 Å.", "r²SCAN": 0.02, "HSE06": 0.01, "PBEsol": 0.02}], "agreement": {"margin": 0.1, "all methods": {"on_each_member's_sign": {"agree": 6, "disagree": 0, "too_close_to_tell": 1}, "on_each_pair's_order": {"agree": 20, "disagree": 0, "too_close_to_tell": 1}}, "HSE06 against r²SCAN": {"on_each_member's_sign": {"agree": 6, "disagree": 0, "too_close_to_tell": 1}, "on_each_pair's_order": {"agree": 20, "disagree": 0, "too_close_to_tell": 1}, "mean_difference": 0.0, "mean_absolute_difference_as_percent_of_the_mean_size": 4.4, "mean_absolute_difference_in_changes_between_members_as_percent_of_their_mean_size": 5.0}, "PBEsol against r²SCAN": {"on_each_member's_sign": {"agree": 6, "disagree": 0, "too_close_to_tell": 1}, "on_each_pair's_order": {"agree": 21, "disagree": 0}, "mean_difference": -0.05, "mean_absolute_difference_as_percent_of_the_mean_size": 8.1, "mean_absolute_difference_in_changes_between_members_as_percent_of_their_mean_size": 7.1}}}]}